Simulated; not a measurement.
{"material": "P-3m1 Ta₂C(0001) on Pnma GdAlO₃(110)", "family": "metals on semiconductors and insulators", "design": {"substrate": "GdAlO3", "film": "Ta2C", "fit": 1}, "method": "One abrupt interface between two stoichiometric slabs in vacuum, at 0 K, with the film strained to the substrate. Indices are on the axes of each space group's standard setting. Each crystal was relaxed beforehand in r²SCAN+rVV10 in VASP. The learned potential PET-MAD ranked its faces and endings, and with D3 chose the arrangement, and but for magnetic metals and some other magnets set the film's thinning and inner displacements and each slab's far face, which DFT holds as they are. r²SCAN+rVV10 in our DFT code (PAW, 480 eV, dipole correction) relaxed up to 6 Å on each side of the interface, and the same atoms of each slab alone, for up to three pairs of endings. The values are those of the pair with the highest work of separation less the cost of its two cuts, which is the potential's less what the bare slabs gain in DFT. Band edges are those of the unstrained bulk crystals in HSE06, plus any spin–orbit shift from r²SCAN in VASP, lined up by the atoms' potentials in each slab's middle, and followed to the interface along any field there.", "check_against_measurements": {"summary": "The barriers were compared with published measurements on 249 pairs, whatever face was measured and with a pair's two barriers related by its measured gap, and were 0.45 eV off for electrons and 0.53 for holes (root mean square), with the largest misses on wide gaps. Their differences between two substrates under one metal beat predicting none, though for electrons only narrowly without the gaps of over 5 eV, but those between two metals on one substrate didn't: they were 0.44 eV off against 0.38, though 70% of those measured at 0.2 eV or more had the right sign. The works were compared with those of 62 pairs, mostly from liquid drops on ceramics or glass and then raised by 28% (the median by which the solid metals' calculated surface energies exceed their liquids' measured surface tensions), and were 0.76 J/m² too high on average, most of all on nitrides, SiC and diamond, and their differences were worse than predicting none (1.04 against 0.54 J/m²). The dipole is unchecked. Where two metals' barriers were calculated to differ by 0.65 eV or more, the measured difference was typically a third of that, so a ranking of metals is the calculation's, and may not hold in real contacts. The 25 electron barriers that were calculated at 0.6 eV or less, with 1.5 eV or more for holes, were 0.5 eV too low on average. About a fifth of the library was added after this comparison: most of its magnets, ordered alloys and semimetals, every crystal of over 24 atoms, and those with Pr, Nd or a noble gas. Eleven electron barriers with those metals, seven of them Cr's, were then 0.77 eV off, or 0.43 without Cr on BN, which was 2.2 eV too low. Three more were stopped unfinished.", "properties": {"electron barrier": {"bar": "missed, with an error in a change of substrate of 0.63 eV, against a bar of 0.40 and 1.31 for predicting no change", "least_change_taken_as_resolved": "0.65 eV"}, "hole barrier": {"bar": "missed, with an error in a change of substrate of 0.80 eV, against a bar of 0.40 and 1.71 for predicting no change", "least_change_taken_as_resolved": "0.8 eV"}}, "failed": {"a barrier's change between two metals on one substrate": "an error of 0.44 eV, against a bar of 0.40 and 0.38 for predicting no change", "work of separation": "an error in a change of 1.04 J/m², against a bar of 0.45 and 0.54 for predicting no change"}}, "known_limit": "Against measurements of liquid metals on crystals with a gap, this method's works of separation did worse than predicting no change. They are those of ideal, clean faces, and can be many times the measured ones, above all on diamond, SiC and nitrides. Where our DFT code holds a lanthanide's 4f shell in the core, it uses pslibrary's PAW files with an added f projector. That projector was set by agreement with VASP, so a repeat in VASP isn't wholly independent.", "warnings": ["The 4f electrons of Gd are held in the core, as for a trivalent atom, by pslibrary's PAW files with an added f projector that was set by agreement with VASP.", "Nothing tests how far the two crystals would react in time, or whether this interface could be grown. Other faces, endings or oxygen contents can give very different values."], "caution": "Some of these results are doubtful; see the notes after them.", "substrate": {"formula": "GdAlO3", "space_group": "Pnma", "lattice_lengths_A": [5.278, 7.403, 5.214], "face": "(110)", "cells_in_the_ending": 1, "outer_planes_before_relaxing": "GdO₂, O at 0.4 Å, Al₂ at 1.1 Å, GdO₂ at 2.0 Å (the cut goes through a plane of Gd₂O₅, and leaves it partly filled, with GdO₂)", "on_the_relaxed_bare_face": "each element's outermost atom lies at a depth of 0.0 Å for O, 0.1 Å for Gd and 1.0 Å for Al", "hse06_gap_eV": 6.84, "r2scan_rvv10_gap_without_spin_orbit_coupling_eV": 5.81, "spin_orbit_coupling_included": true, "bare_ionisation_energy_eV": 7.55, "bare_electron_affinity_eV": 0.71}, "film": {"formula": "Ta2C", "space_group": "P-3m1", "lattice_lengths_A": [3.103, 3.103, 4.935], "face": "(0001)", "cells_in_the_ending": 1, "outer_planes_before_relaxing": "Ta, C at 1.3 Å, Ta at 2.5 Å", "on_the_relaxed_bare_face": "each element's outermost atom lies at a depth of 0.0 Å for Ta and 1.3 Å for C", "note": "The lattice lengths are the unstrained crystal's, and the bare levels the strained film's.", "bare_work_function_eV": 5.07}, "fit": "6 cells of Ta₂C(0001) on 1 of GdAlO₃(110), with [1-100] along [001], in 47.4 Å² and 144 atoms; the film is strained by −2.3% and −3.0% in the plane and +1.9% along its normal", "values": {"electron_barrier_eV": 2.5, "hole_barrier_eV": 4.33, "work_of_separation_J_per_m2": 1.96, "shortest_distance_across_A": 2.1, "interface_dipole_eV": 1.85}, "standard_errors": {}, "definitions": {"electron_barrier_eV": "The substrate's conduction edge less the Fermi level.", "hole_barrier_eV": "The Fermi level less the substrate's valence edge.", "work_of_separation_J_per_m2": "The energy to part the interface into two relaxed slabs, with the film still strained.", "shortest_distance_across_A": "The shortest distance between an atom of the substrate and one of the film.", "interface_dipole_eV": "How far joining raises the film's levels against the substrate's, from where a common vacuum level puts them."}, "search": ["the learned potential PET-MAD, with D3's dispersion, relaxed 32 placings of 2 pairs of endings, and has a work of separation of 2.21 J/m² for this one", "GdAlO₃ ends, before relaxing and in one cell of its face, in GdO₂, O at 0.4 Å, Al₂ at 1.1 Å, GdO₂ at 2.0 Å (the cut goes through a plane of Gd₂O₅, and leaves it partly filled, with GdO₂)", "Ta₂C ends, before relaxing and in one cell of its face, in Ta, C at 1.3 Å, Ta at 2.5 Å", "the potential has no spin, and was given Y in place of Gd"], "other_endings": ["in the same DFT with GdAlO₃ ending in GdO₂, O at 0.5 Å, Al₂ at 1.2 Å, GdO₂ at 2.1 Å (the cut goes through a plane of Gd₂O₄, and leaves it partly filled, with GdO₂), which ranks 0.27 J/m² behind: electron barrier 2.72 eV, hole barrier 4.12 eV, dipole +1.77 eV and work of separation 1.74 J/m², with a bare ionisation energy of 7.42 eV for GdAlO₃ and Ta–O nearest across (its joined cell's furthest atom, of Gd, moved 0.71 Å)"], "bonding": "shortest distance across 2.10 Å (Ta–O, the film's atom first); contacts within 1.17 times their covalent radii and 0.7 Å of both atoms' shortest: Ta–O 14.8 per nm² at 2.10–2.60 Å, Ta–Gd 4.2 per nm² at 2.87–2.92 Å, Ta–Al 2.1 per nm² at 3.08 Å", "structure": {"cell_A": [[5.214, 0.0, 0.0], [0.0, 9.092, 0.0], [0.0, 0.0, 48.0]], "symbols": "O O Gd O Al Al O Gd O O O O Gd O Al Al O Gd O O O O Gd O Al Al O Gd O O O O Gd O Al Al O Gd O O O O Gd O Al Al O Gd O O O O Gd O Al Al O Gd O O O O Gd O Al Al O Gd O O O O Gd O Al Al O Gd O O O O Gd O Al Al O Gd O O Ta C Ta Ta C Ta Ta C Ta Ta C Ta Ta C Ta Ta C Ta Ta C Ta Ta C Ta Ta C Ta Ta C Ta Ta C Ta Ta C Ta Ta C Ta Ta C Ta Ta C Ta Ta C Ta Ta C Ta Ta C Ta", "substrate_atoms": 90, "positions_from_the_learned_potential_A": [[2.15, 6.43, 7.22], [4.35, 8.2, 7.44], [0.06, 6.23, 7.44], [4.23, 4.19, 7.45], [0.04, 3.31, 8.53], [2.82, 7.65, 8.31], [1.37, 2.19, 8.79], [5.2, 0.27, 9.12], [0.62, 4.81, 9.3], [3.77, 6.53, 9.4], [1.12, 7.44, 9.39], [2.98, 0.07, 9.42], [2.8, 4.57, 9.32], [4.08, 2.55, 9.64], [2.53, 1.66, 10.32], [0.06, 6.21, 10.46], [1.05, 0.78, 11.12], [2.54, 7.87, 11.31], [2.14, 3.25, 11.28], [4.17, 5.0, 11.45], [1.52, 5.87, 11.55], [4.77, 7.63, 11.59], [5.14, 2.98, 11.72], [3.67, 1.04, 11.82], [5.19, 0.1, 12.54], [2.61, 4.67, 12.49], [1.49, 8.29, 13.29], [0.05, 6.28, 13.44], [0.4, 1.66, 13.55], [3.73, 3.53, 13.59], [1.12, 4.24, 13.63], [3.0, 6.11, 13.68], [2.66, 1.48, 13.79], [4.1, 8.56, 13.94], [2.61, 7.66, 14.69], [0.0, 3.11, 14.69], [1.12, 6.76, 15.43], [2.56, 4.75, 15.59], [2.21, 0.12, 15.7], [4.1, 1.99, 15.74], [1.49, 2.7, 15.78], [4.82, 4.57, 15.83], [5.16, 9.04, 15.94], [3.73, 7.03, 16.09], [0.0, 6.13, 16.84], [2.61, 1.58, 16.84], [1.49, 5.23, 17.58], [0.05, 3.21, 17.74], [0.4, 7.68, 17.85], [3.73, 0.46, 17.89], [1.12, 1.17, 17.93], [3.0, 3.04, 17.98], [2.66, 7.51, 18.09], [4.1, 5.5, 18.24], [2.61, 4.6, 18.99], [0.0, 0.05, 18.99], [1.12, 3.7, 19.73], [2.56, 1.68, 19.89], [2.21, 6.15, 19.99], [4.1, 8.02, 20.04], [1.49, 8.73, 20.08], [4.82, 1.51, 20.13], [5.16, 5.98, 20.24], [3.73, 3.96, 20.39], [0.03, 3.08, 21.14], [2.6, 7.6, 21.11], [1.55, 2.16, 21.87], [0.05, 0.22, 22.02], [0.47, 4.67, 22.06], [3.69, 6.42, 22.18], [1.09, 7.25, 22.23], [3.03, 9.07, 22.26], [2.68, 4.37, 22.4], [4.17, 2.44, 22.62], [2.64, 1.52, 23.35], [0.01, 6.05, 23.15], [1.1, 0.63, 24.06], [2.55, 7.79, 24.09], [2.16, 3.07, 24.3], [4.21, 4.77, 24.36], [1.68, 5.65, 24.34], [4.74, 7.47, 24.35], [5.15, 2.67, 24.79], [3.8, 0.79, 24.66], [5.2, 8.97, 25.44], [2.67, 4.37, 25.44], [1.46, 7.98, 26.01], [0.14, 6.07, 25.9], [0.91, 4.03, 26.63], [3.25, 5.52, 26.8], [2.46, 3.9, 40.78], [3.32, 2.38, 39.48], [1.59, 2.38, 38.19], [2.45, 3.89, 35.75], [3.32, 2.38, 34.46], [1.58, 2.38, 33.18], [2.44, 3.87, 30.76], [3.3, 2.4, 29.39], [1.57, 2.4, 28.09], [2.46, 6.93, 40.78], [3.32, 5.41, 39.48], [1.59, 5.41, 38.19], [2.45, 6.92, 35.75], [3.32, 5.41, 34.46], [1.58, 5.41, 33.18], [2.44, 6.96, 30.77], [3.34, 5.36, 29.55], [1.64, 5.36, 28.32], [5.06, 5.41, 40.78], [0.72, 3.89, 39.48], [4.19, 3.89, 38.19], [5.06, 5.41, 35.75], [0.71, 3.89, 34.46], [4.19, 3.89, 33.18], [5.06, 5.4, 30.79], [0.7, 3.86, 29.46], [4.21, 3.88, 28.08], [2.46, 0.87, 40.78], [3.32, 8.44, 39.48], [1.59, 8.44, 38.19], [2.45, 0.86, 35.75], [3.32, 8.44, 34.46], [1.58, 8.44, 33.18], [2.42, 0.87, 30.68], [3.28, 8.47, 29.44], [1.5, 8.4, 28.01], [5.06, 8.44, 40.78], [0.72, 6.93, 39.48], [4.19, 6.92, 38.19], [5.06, 8.44, 35.75], [0.71, 6.92, 34.46], [4.19, 6.92, 33.18], [5.05, 8.47, 30.73], [0.7, 6.92, 29.49], [4.11, 6.92, 28.33], [5.06, 2.38, 40.78], [0.72, 0.86, 39.48], [4.19, 0.86, 38.19], [5.06, 2.38, 35.75], [0.71, 0.86, 34.46], [4.19, 0.86, 33.18], [5.03, 2.36, 30.7], [0.69, 0.87, 29.37], [4.17, 0.87, 28.12]], "relaxed_positions_A": [[2.15, 6.43, 7.22], [4.35, 8.2, 7.44], [0.06, 6.23, 7.44], [4.23, 4.19, 7.45], [0.04, 3.31, 8.53], [2.82, 7.65, 8.31], [1.37, 2.19, 8.79], [5.2, 0.27, 9.12], [0.62, 4.81, 9.3], [3.77, 6.53, 9.4], [1.12, 7.44, 9.39], [2.98, 0.07, 9.42], [2.8, 4.57, 9.32], [4.08, 2.55, 9.64], [2.53, 1.66, 10.32], [0.06, 6.21, 10.46], [1.05, 0.78, 11.12], [2.54, 7.87, 11.31], [2.14, 3.25, 11.28], [4.17, 5.0, 11.45], [1.52, 5.87, 11.55], [4.77, 7.63, 11.59], [5.14, 2.98, 11.72], [3.67, 1.04, 11.82], [5.19, 0.1, 12.54], [2.61, 4.67, 12.49], [1.49, 8.29, 13.29], [0.05, 6.28, 13.44], [0.4, 1.66, 13.55], [3.73, 3.53, 13.59], [1.12, 4.24, 13.63], [3.0, 6.11, 13.68], [2.66, 1.48, 13.79], [4.1, 8.56, 13.94], [2.61, 7.66, 14.69], [0.0, 3.11, 14.69], [1.12, 6.76, 15.43], [2.56, 4.75, 15.59], [2.21, 0.12, 15.7], [4.1, 1.99, 15.74], [1.49, 2.7, 15.78], [4.82, 4.57, 15.83], [5.16, 9.04, 15.94], [3.73, 7.03, 16.09], [0.0, 6.13, 16.84], [2.61, 1.58, 16.84], [1.49, 5.23, 17.58], [0.05, 3.21, 17.74], [0.4, 7.68, 17.85], [3.73, 0.46, 17.89], [1.12, 1.17, 17.93], [3.0, 3.04, 17.98], [2.66, 7.51, 18.09], [4.1, 5.5, 18.24], [2.61, 4.6, 18.99], [0.0, 0.05, 18.99], [1.12, 3.7, 19.73], [2.56, 1.68, 19.89], [2.21, 6.15, 19.99], [4.1, 8.02, 20.04], [1.49, 8.73, 20.08], [4.82, 1.51, 20.13], [5.16, 5.98, 20.24], [3.73, 3.96, 20.39], [0.01, 3.07, 21.15], [2.61, 7.61, 21.12], [1.51, 2.17, 21.9], [0.05, 0.19, 22.06], [0.42, 4.64, 22.1], [3.72, 6.46, 22.18], [1.12, 7.22, 22.23], [2.99, 9.09, 22.26], [2.68, 4.39, 22.4], [4.13, 2.44, 22.6], [2.64, 1.53, 23.36], [0.02, 6.06, 23.18], [1.14, 0.65, 24.1], [2.57, 7.79, 24.15], [2.2, 3.06, 24.34], [4.15, 4.82, 24.37], [1.62, 5.63, 24.35], [4.8, 7.53, 24.33], [5.13, 2.73, 24.75], [3.83, 0.81, 24.66], [5.26, 9.02, 25.47], [2.59, 4.43, 25.44], [1.45, 7.97, 26.06], [0.09, 6.1, 25.96], [0.97, 4.04, 26.62], [3.19, 5.51, 26.82], [2.39, 3.91, 40.85], [3.26, 2.39, 39.55], [1.52, 2.39, 38.26], [2.39, 3.9, 35.82], [3.26, 2.39, 34.53], [1.52, 2.39, 33.25], [2.4, 3.87, 30.8], [3.24, 2.4, 29.45], [1.52, 2.44, 28.13], [2.39, 6.94, 40.85], [3.26, 5.42, 39.55], [1.52, 5.42, 38.26], [2.39, 6.93, 35.82], [3.26, 5.42, 34.53], [1.52, 5.42, 33.25], [2.38, 6.97, 30.83], [3.28, 5.38, 29.62], [1.58, 5.37, 28.37], [5.0, 5.42, 40.85], [0.65, 3.9, 39.55], [4.13, 3.9, 38.26], [4.99, 5.42, 35.82], [0.65, 3.9, 34.53], [4.12, 3.9, 33.25], [5.02, 5.42, 30.83], [0.64, 3.88, 29.51], [4.12, 3.9, 28.19], [2.39, 0.87, 40.85], [3.26, 8.45, 39.55], [1.52, 8.45, 38.26], [2.39, 0.87, 35.82], [3.26, 8.45, 34.53], [1.52, 8.45, 33.25], [2.37, 0.89, 30.72], [3.23, 8.49, 29.49], [1.48, 8.43, 28.12], [5.0, 8.45, 40.85], [0.65, 6.93, 39.55], [4.13, 6.93, 38.26], [4.99, 8.45, 35.82], [0.65, 6.93, 34.53], [4.12, 6.93, 33.25], [5.0, 8.48, 30.76], [0.65, 6.94, 29.54], [4.05, 6.92, 28.41], [5.0, 2.39, 40.85], [0.65, 0.87, 39.55], [4.13, 0.87, 38.26], [4.99, 2.39, 35.82], [0.65, 0.87, 34.53], [4.12, 0.87, 33.25], [4.99, 2.37, 30.74], [0.64, 0.88, 29.41], [4.11, 0.9, 28.16]], "largest_force_eV_per_A": 0.045}, "notes_on_the_results": {"warnings": ["GdAlO₃'s bare levels, and so the dipole, are those of its partly filled plane, and may be far from a real surface's. So may the line-up, where the crystals hardly bond."]}, "run_times": ["structure search with the learned potential PET-MAD and D3 (144 atoms): 304 s on 16 vCPUs (AMD EPYC).", "r²SCAN+rVV10 potentials and edges of a bulk crystal in our DFT code (20 atoms): 5 s on 16 vCPUs (AMD EPYC).", "HSE06 band edges of a bulk crystal in our DFT code (20 atoms): 28 s on 16 vCPUs (AMD EPYC).", "r²SCAN+rVV10 relaxation of a slab in our DFT code, 4 runs (90 to 144 atoms): 175 to 2,337 s each on 16 vCPUs (AMD EPYC, Intel Xeon).", "r²SCAN+rVV10 single point of a slab in our DFT code, 4 runs (90 to 144 atoms): 259 to 2,567 s each on 16 vCPUs (Intel Xeon).", "r²SCAN+rVV10 relaxation of a slab in our DFT code (54 atoms): 90 s on 16 vCPUs (Intel Xeon).", "r²SCAN+rVV10 single point of a slab in our DFT code (54 atoms): 30 s on 16 vCPUs (Intel Xeon)."]}